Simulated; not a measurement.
{"formula": "Sr2PtScO6", "space_group": "C2/m", "property": "Bader charges", "method": {"name": "r²SCAN, with Bader's analysis of the density", "program": "our DFT code", "known_error": "In our tests on over 100 crystals, our DFT code's and VASP's mean charges of an element differed by 0.01 e in the median, and by about 0.3 e at most, in perchlorates, where our DFT code's match a calculation with all the electrons."}, "notes": ["A Bader charge is not an oxidation state: in a salt it's usually smaller, and in an alloy it also counts how the atoms share the space.", "Our own script averages the atoms' charges, and gives any maximum of the density on a bond between two like atoms of a non-metal or metalloid to those atoms.", "Electrons between the atoms, as in an electride, count as an atom's unless the density has a maximum there.", "The values leave out spin–orbit coupling.", "The remaining notes are on the crystal's structure and ground state.", "Without a U, r²SCAN can turn an insulating oxide or halide with moments into a metal.", "The magnetic orders were compared without spin–orbit coupling, which is strong on Pt, and can change which is lowest.", "r²SCAN can give a metal moments that are too large, or that the real one lacks, and can choose the wrong order."], "caution": "The crystal's structure or ground state is in some doubt; see the notes after the results.", "structure": {"cell": {"a": 9.77, "b": 5.634, "c": 5.691, "beta": 125.46}, "sites": [["Sr", "4i", 0.2508, 0, 0.7542], ["Pt", "2a", 0, 0, 0], ["Sc", "2d", 0, 0.5, 0.5], ["O", "4i", 0.2439, 0, 0.2995], ["O", "8j", 0.0294, 0.2448, 0.7857]], "relaxed_in": "r²SCAN", "starting_structure": "a guess, made by putting other elements into another crystal's structure, and relaxing or resizing it with learned potentials"}, "values": {"mean_charges_e": {"Sr": 1.63, "Pt": 1.84, "Sc": 2.07, "O": -1.2}, "mean_basin_volumes_Å3": {"Sr": 16.1, "Pt": 11.2, "Sc": 8.0, "O": 12.7}}, "ground_state": {"method": "r²SCAN", "program": "our DFT code", "energy_above_hull_meV_per_atom": 0, "magnetic_order": "ferromagnetic"}, "notes_on_the_results": {"notes": ["The remaining notes are on the crystal's structure and ground state.", "Learned potentials relaxed some other structures of this formula and put them higher, and DFT didn't calculate them, so one may still be lower.", "Spin–orbit coupling takes the ground state's largest spin moment from 0.33 to 0.06 μB."]}, "run_times": {"this_property": ["Our DFT code, r²SCAN single point with Bader charges (10 atoms, 800 k-points, spin-polarised): 32 s on 16 vCPUs (AMD EPYC)."]}}